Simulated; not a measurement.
{"material": "Fm-3m VH₂(111) on P6₃mc ZnS(0001)A", "family": "metals on semiconductors and insulators", "design": {"substrate": "ZnS P6_3mc", "film": "VH2", "fit": 1}, "method": "One abrupt interface between two stoichiometric slabs in vacuum, at 0 K, with the film strained to the substrate. Each crystal was relaxed beforehand in r²SCAN+rVV10 in VASP. The learned potential PET-MAD ranked its faces and endings, and with D3 chose the arrangement, and but for a ferromagnet set the film's thinning and inner displacements and each slab's far face, which DFT holds as they are. r²SCAN+rVV10 in our DFT code (PAW, 480 eV, dipole correction) relaxed up to 6 Å on each side of the interface, and the same atoms of each slab alone, for up to three pairs of endings. The values are those of the pair with the highest work of separation less what its two cuts cost in the potential. Band edges are those of the unstrained bulk crystals in HSE06, plus any spin–orbit shift from r²SCAN in VASP, lined up by the atoms' potentials in each slab's middle, and followed to the interface along any field there.", "check_against_measurements": {"summary": "The barriers were compared with published measurements on 249 pairs, whatever face was measured and with a pair's two barriers related by its measured gap, and were 0.45 eV off for electrons and 0.53 for holes (root mean square), with the largest misses on wide gaps. Their differences between two substrates under one metal beat predicting none, though for electrons only narrowly without the gaps of over 5 eV, but those between two metals on one substrate didn't: they were 0.44 eV off against 0.38, though 70% of those measured at 0.2 eV or more had the right sign. The works were compared with those of 62 pairs, mostly from liquid drops on ceramics or glass and then raised by 28% (the median by which the solid metals' calculated surface energies exceed their liquids' measured surface tensions), and were 0.76 J/m² too high on average, most of all on nitrides, SiC and diamond, and their differences were worse than predicting none (1.04 against 0.54 J/m²). The dipole is unchecked. Where two metals' barriers were calculated to differ by 0.65 eV or more, the measured difference was typically a third of that, so a ranking of metals is the calculation's, and may not hold in real contacts. The 25 electron barriers that were calculated at 0.6 eV or less, with 1.5 eV or more for holes, were 0.5 eV too low on average. About a fifth of the library was added after this comparison: most of its magnets, ordered alloys and semimetals, every crystal of over 24 atoms, and those with Pr, Nd or a noble gas. Eleven electron barriers with those metals, seven of them Cr's, were then 0.77 eV off, or 0.43 without Cr on BN, which was 2.2 eV too low. Three more were stopped unfinished.", "properties": {"electron barrier": {"bar": "missed, with an error in a change of substrate of 0.63 eV, against a bar of 0.40 and 1.31 for predicting no change", "least_change_taken_as_resolved": "0.65 eV"}, "hole barrier": {"bar": "missed, with an error in a change of substrate of 0.80 eV, against a bar of 0.40 and 1.71 for predicting no change", "least_change_taken_as_resolved": "0.8 eV"}}, "failed": {"a barrier's change between two metals on one substrate": "an error of 0.44 eV, against a bar of 0.40 and 0.38 for predicting no change", "work of separation": "an error in a change of 1.04 J/m², against a bar of 0.45 and 0.54 for predicting no change"}}, "warnings": ["ZnS's bare levels, and so the dipole, are those of its partly filled plane, and may be far from a real surface's.", "Nothing tests whether the two crystals would react, or whether this interface could be grown. Other faces, endings or oxygen contents can give very different values."], "caution": "Some of these results are doubtful; see the notes after them.", "substrate": {"formula": "ZnS", "space_group": "P6_3mc", "lattice_lengths_A": [3.796, 3.796, 12.425], "face": "(0001)A", "cells_in_the_ending": 4, "outer_planes_before_relaxing": "S, Zn₄ at 2.3 Å", "hse06_gap_eV": 3.44, "spin_orbit_coupling_included": true, "bare_ionisation_energy_eV": 6.93, "bare_electron_affinity_eV": 3.48}, "film": {"formula": "VH2", "space_group": "Fm-3m", "lattice_lengths_A": [4.182, 4.182, 4.182], "face": "(111)", "cells_in_the_ending": 1, "outer_planes_before_relaxing": "H, V at 0.6 Å, H at 1.2 Å, H at 2.4 Å", "bare_work_function_eV": 4.58}, "fit": "7 cells of VH₂(111) on 4 of ZnS(0001)A, with [3-1-2] along [11-20], in 49.9 Å² and 148 atoms; the film is strained by −3.0% and −3.0% in the plane and +1.6% along its normal", "values": {"electron_barrier_eV": 1.49, "hole_barrier_eV": 1.95, "work_of_separation_J_per_m2": 0.93, "shortest_distance_across_A": 2.21, "interface_dipole_eV": -0.4}, "standard_errors": {}, "definitions": {"electron_barrier_eV": "The substrate's conduction edge less the Fermi level.", "hole_barrier_eV": "The Fermi level less the substrate's valence edge.", "work_of_separation_J_per_m2": "The energy to part the interface into two relaxed slabs, with the film still strained.", "shortest_distance_across_A": "The shortest distance between an atom of the substrate and one of the film.", "interface_dipole_eV": "How far joining raises the film's levels against the substrate's, from where a common vacuum level puts them."}, "search": ["the learned potential PET-MAD, with D3's dispersion, relaxed 32 placings of 2 pairs of endings, and has a work of separation of 1.04 J/m² for this one", "ZnS(0001)A is made neutral by a partly filled outer plane, and ends, before relaxing and in 4 cells of its face, in S, Zn₄ at 2.3 Å", "VH₂ ends, before relaxing and in one cell of its face, in H, V at 0.6 Å, H at 1.2 Å, H at 2.4 Å"], "other_endings": ["in the same DFT with ZnS ending in another arrangement of the same planes, which ranks 0.16 J/m² behind: electron barrier 1.54 eV, hole barrier 1.90 eV, dipole −0.48 eV and work of separation 0.82 J/m²"], "bonding": "shortest distance across 2.21 Å (H–Zn, the film's atom first); contacts within 1.17 times their covalent radii and 0.7 Å of both atoms' shortest: V–S 6.0 per nm² at 2.28–2.30 Å, V–Zn 6.0 per nm² at 2.97–3.12 Å", "structure": {"cell_A": [[7.592, 0.0, 0.0], [-3.796, 6.575, 0.0], [0.0, 0.0, 48.0]], "symbols": "S S S Zn Zn Zn Zn S S S S Zn Zn Zn Zn S S S S Zn Zn Zn Zn S S S S Zn Zn Zn Zn S S S S Zn Zn Zn Zn S S S S Zn Zn Zn Zn S S S S Zn Zn Zn Zn S S S S Zn Zn Zn Zn S H V H H V H H V H H V H H V H H V H H V H H V H H V H H V H H V H H V H H V H H V H H V H H V H H V H H V H H V H H V H H V H H V H H V H H V H H V H H V H H V H H V H", "substrate_atoms": 64, "positions_from_the_learned_potential_A": [[1.86, 5.5, 7.14], [3.79, 2.16, 7.14], [-1.86, 5.51, 7.14], [3.79, 6.14, 8.08], [5.31, 3.52, 8.07], [3.8, 0.01, 8.02], [2.28, 3.52, 8.08], [-0.0, 0.02, 10.34], [-1.89, 3.28, 10.34], [3.8, 0.0, 10.37], [1.88, 3.28, 10.34], [5.68, 1.09, 11.12], [3.79, 4.39, 11.14], [1.91, 1.09, 11.12], [-0.0, 4.41, 11.12], [5.69, 1.1, 13.46], [3.8, 4.38, 13.46], [1.9, 1.1, 13.46], [0.0, 4.38, 13.46], [0.0, 0.0, 14.24], [-1.9, 3.29, 14.24], [0.0, 6.57, 14.24], [1.9, 3.29, 14.24], [0.0, 0.0, 16.56], [-1.9, 3.29, 16.56], [0.0, 6.57, 16.56], [1.9, 3.29, 16.56], [1.9, 5.48, 17.34], [3.8, 2.19, 17.34], [-1.9, 5.48, 17.34], [0.0, 2.19, 17.34], [1.9, 5.48, 19.67], [3.8, 2.19, 19.67], [-1.9, 5.48, 19.67], [0.0, 2.19, 19.67], [0.0, 0.0, 20.45], [-1.9, 3.29, 20.45], [0.0, 6.57, 20.45], [1.9, 3.29, 20.45], [0.0, 0.0, 22.77], [-1.9, 3.29, 22.77], [0.0, 6.57, 22.77], [1.9, 3.29, 22.77], [5.69, 1.1, 23.55], [3.8, 4.38, 23.55], [1.9, 1.1, 23.55], [0.0, 4.38, 23.55], [5.69, 1.1, 25.89], [3.76, 4.37, 25.86], [1.92, 1.11, 25.89], [0.01, 4.38, 25.89], [-3.78, 6.56, 26.61], [5.67, 3.32, 26.6], [0.0, 6.56, 26.68], [1.89, 3.28, 26.72], [-3.7, 6.5, 28.91], [-1.97, 3.42, 28.91], [-0.02, 6.53, 29.01], [1.88, 3.27, 29.09], [1.95, 5.52, 29.79], [3.84, 2.16, 29.81], [-1.86, 5.51, 30.07], [-0.12, 2.17, 29.48], [5.89, 1.21, 31.16], [1.01, 6.54, 40.86], [4.26, 1.53, 40.03], [3.17, 0.27, 39.44], [4.25, 1.53, 38.28], [3.16, 0.27, 37.62], [1.0, 6.54, 36.98], [3.16, 0.28, 35.82], [0.99, 6.53, 35.17], [4.21, 1.54, 34.57], [0.9, 6.49, 33.37], [4.28, 1.57, 32.75], [3.2, 0.31, 31.96], [-1.71, 5.6, 40.86], [1.55, 0.59, 40.03], [-3.33, 5.91, 39.44], [1.54, 0.59, 38.28], [-3.34, 5.91, 37.62], [-1.71, 5.6, 36.98], [-3.34, 5.89, 35.82], [-1.72, 5.59, 35.18], [1.55, 0.58, 34.53], [-1.7, 5.58, 33.41], [1.58, 0.52, 32.74], [-3.39, 5.93, 31.94], [0.46, 3.72, 40.86], [-0.08, 5.28, 40.03], [-1.17, 4.03, 39.44], [-0.09, 5.28, 38.28], [-1.17, 4.03, 37.62], [0.46, 3.72, 36.98], [-1.16, 4.03, 35.82], [0.47, 3.74, 35.19], [-0.1, 5.27, 34.51], [0.46, 3.71, 33.37], [-0.14, 5.25, 32.7], [-1.16, 3.96, 31.94], [3.18, 4.66, 40.86], [2.63, 6.22, 40.03], [1.55, 4.97, 39.44], [2.62, 6.22, 38.28], [1.54, 4.97, 37.62], [3.17, 4.66, 36.98], [1.55, 4.97, 35.83], [3.17, 4.64, 35.19], [2.63, 6.18, 34.57], [3.18, 4.65, 33.37], [2.56, 6.21, 32.76], [1.53, 4.97, 31.85], [5.34, 2.78, 40.86], [4.8, 4.34, 40.03], [3.72, 3.09, 39.44], [4.79, 4.34, 38.28], [3.71, 3.09, 37.62], [5.34, 2.78, 36.98], [3.7, 3.07, 35.83], [5.33, 2.79, 35.17], [4.79, 4.35, 34.52], [5.33, 2.88, 33.37], [4.82, 4.41, 32.7], [3.72, 3.09, 31.87], [-0.08, 0.9, 40.86], [-0.62, 2.46, 40.03], [5.88, 1.21, 39.44], [-0.63, 2.47, 38.28], [5.88, 1.21, 37.62], [-0.09, 0.9, 36.98], [5.88, 1.21, 35.83], [-0.08, 0.89, 35.17], [-0.6, 2.49, 34.58], [-0.02, 0.82, 33.38], [-0.62, 2.4, 32.79], [5.86, 1.21, 33.61], [2.63, 1.84, 40.86], [2.09, 3.4, 40.03], [1.0, 2.15, 39.44], [2.08, 3.4, 38.28], [1.0, 2.15, 37.62], [2.62, 1.84, 36.98], [0.98, 2.16, 35.83], [2.6, 1.84, 35.19], [2.08, 3.4, 34.51], [2.62, 1.83, 33.38], [2.09, 3.4, 32.73], [1.0, 2.1, 31.96]], "relaxed_positions_A": [[1.86, 5.5, 7.14], [3.79, 2.16, 7.14], [-1.86, 5.51, 7.14], [3.79, 6.14, 8.08], [5.31, 3.52, 8.07], [3.8, 0.01, 8.02], [2.28, 3.52, 8.08], [-0.0, 0.02, 10.34], [-1.89, 3.28, 10.34], [3.8, 0.0, 10.37], [1.88, 3.28, 10.34], [5.68, 1.09, 11.12], [3.79, 4.39, 11.14], [1.91, 1.09, 11.12], [-0.0, 4.41, 11.12], [5.69, 1.1, 13.46], [3.8, 4.38, 13.46], [1.9, 1.1, 13.46], [0.0, 4.38, 13.46], [0.0, 0.0, 14.24], [-1.9, 3.29, 14.24], [0.0, 6.57, 14.24], [1.9, 3.29, 14.24], [0.0, 0.0, 16.56], [-1.9, 3.29, 16.56], [0.0, 6.57, 16.56], [1.9, 3.29, 16.56], [1.9, 5.48, 17.34], [3.8, 2.19, 17.34], [-1.9, 5.48, 17.34], [0.0, 2.19, 17.34], [1.9, 5.48, 19.67], [3.8, 2.19, 19.67], [-1.9, 5.48, 19.67], [0.0, 2.19, 19.67], [0.0, 0.0, 20.45], [-1.9, 3.29, 20.45], [0.0, 6.57, 20.45], [1.9, 3.29, 20.45], [0.0, 0.0, 22.77], [-1.9, 3.29, 22.77], [0.0, 6.57, 22.77], [1.9, 3.29, 22.77], [5.69, 1.1, 23.55], [3.8, 4.38, 23.55], [1.9, 1.1, 23.55], [0.0, 4.38, 23.55], [5.7, 1.1, 25.89], [3.77, 4.38, 25.86], [1.93, 1.11, 25.88], [0.02, 4.37, 25.88], [-3.76, 6.57, 26.61], [5.68, 3.32, 26.61], [0.0, 6.55, 26.67], [1.91, 3.29, 26.72], [-3.65, 6.54, 28.91], [-1.95, 3.42, 28.92], [-0.01, 6.5, 28.99], [1.92, 3.29, 29.08], [1.99, 5.55, 29.75], [3.86, 2.13, 29.77], [-1.84, 5.5, 30.12], [-0.09, 2.2, 29.54], [5.86, 1.19, 31.14], [1.0, 6.53, 40.9], [4.25, 1.52, 40.08], [3.17, 0.27, 39.48], [4.25, 1.52, 38.32], [3.16, 0.27, 37.67], [0.99, 6.53, 37.03], [3.16, 0.27, 35.85], [0.98, 6.53, 35.18], [4.18, 1.54, 34.57], [0.88, 6.49, 33.35], [4.28, 1.58, 32.76], [3.21, 0.31, 31.93], [-1.71, 5.59, 40.9], [1.54, 0.58, 40.08], [-3.34, 5.9, 39.48], [1.53, 0.58, 38.32], [-3.35, 5.9, 37.67], [-1.72, 5.59, 37.03], [-3.35, 5.9, 35.86], [-1.72, 5.59, 35.2], [1.54, 0.58, 34.52], [-1.72, 5.6, 33.4], [1.58, 0.55, 32.73], [-3.43, 5.93, 31.91], [0.46, 3.71, 40.9], [-0.09, 5.28, 40.08], [-1.17, 4.02, 39.48], [-0.09, 5.28, 38.32], [-1.18, 4.03, 37.67], [0.45, 3.71, 37.03], [-1.18, 4.02, 35.85], [0.46, 3.73, 35.22], [-0.1, 5.27, 34.52], [0.44, 3.68, 33.37], [-0.15, 5.23, 32.73], [-1.17, 3.94, 31.9], [3.17, 4.65, 40.9], [2.63, 6.22, 40.08], [1.54, 4.96, 39.48], [2.62, 6.22, 38.32], [1.53, 4.96, 37.67], [3.16, 4.65, 37.03], [1.54, 4.98, 35.86], [3.17, 4.63, 35.22], [2.63, 6.16, 34.57], [3.15, 4.66, 33.36], [2.53, 6.23, 32.77], [1.49, 4.96, 31.83], [5.34, 2.77, 40.9], [4.79, 4.34, 40.08], [3.71, 3.08, 39.48], [4.79, 4.34, 38.32], [3.7, 3.09, 37.67], [5.33, 2.77, 37.03], [3.71, 3.07, 35.86], [5.33, 2.77, 35.18], [4.78, 4.35, 34.51], [5.33, 2.89, 33.35], [4.79, 4.42, 32.71], [3.73, 3.12, 31.84], [-0.08, 0.9, 40.9], [-0.63, 2.46, 40.08], [5.88, 1.21, 39.48], [-0.64, 2.46, 38.32], [5.87, 1.21, 37.67], [-0.09, 0.89, 37.03], [5.87, 1.21, 35.88], [-0.1, 0.89, 35.18], [-0.6, 2.5, 34.58], [-0.02, 0.82, 33.35], [-0.64, 2.37, 32.78], [5.85, 1.2, 33.75], [2.63, 1.83, 40.9], [2.08, 3.4, 40.08], [1.0, 2.15, 39.48], [2.08, 3.4, 38.32], [0.99, 2.15, 37.67], [2.62, 1.83, 37.03], [0.97, 2.15, 35.86], [2.59, 1.84, 35.22], [2.07, 3.4, 34.51], [2.62, 1.84, 33.37], [2.07, 3.4, 32.73], [0.98, 2.11, 31.87]], "largest_force_eV_per_A": 0.074}, "notes_on_the_results": {"known_limit": "Against measurements of liquid metals on crystals with a gap, this method's works of separation did worse than predicting no change. They are those of ideal, clean faces, and can be many times the measured ones, above all on diamond, SiC and nitrides. Where a line on other endings gives only their values, their warnings weren't printed. Such an ending may have a field, charge in its bands, next to no gap or rearranged atoms, as about half of those in a test of junctions did. The library's P6₃mc ZnS is the 4H polytype, and not wurtzite, which has the same space group. ", "warnings": ["The interface has rearranged, moving an atom of S in ZnS by 2.2 Å and an atom of H in VH₂ by 1.6 Å. The work includes that, and another search could end elsewhere."]}, "run_times": ["structure search with the learned potential PET-MAD and D3 (148 atoms): 296 s on 16 vCPUs (AMD EPYC).", "r²SCAN+rVV10 potentials and edges of a bulk crystal in our DFT code (8 atoms): 7 s on 16 vCPUs (AMD EPYC).", "HSE06 band edges of a bulk crystal in our DFT code (8 atoms): 20 s on 16 vCPUs (Intel Xeon).", "r²SCAN+rVV10 relaxation of a slab in our DFT code, 5 runs (64 to 148 atoms): 72 to 1,748 s each on 16 vCPUs (AMD EPYC, Intel Xeon).", "r²SCAN+rVV10 single point of a slab in our DFT code, 5 runs (64 to 148 atoms): 59 to 353 s each on 16 vCPUs (AMD EPYC, Intel Xeon)."]}